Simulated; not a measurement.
{"property": "wetting of a surface by a metal: the energies of its first pseudomorphic layers", "metal": "Os", "substrate": "Pd(111)", "series": ["Whole layers on Pd(111), by the metal", "Whole layers of Os, by the substrate"], "slab": "The slab was cut from the bulk crystal, and its lowest 2 atoms are held. Its cell has 8 atoms.", "method": "Plane-wave PAW DFT, with a dipole correction, a 17×17 k-mesh and 0.15 eV of Gaussian smearing, from which the energies are extrapolated to none. r²SCAN+rVV10 (cutoff 570 eV) chose the structures. PBEsol (420 eV), rev-vdW-DF2 (420 eV) and RPBE (420 eV) relaxed those again wherever they give a value, with no wider search. Each of these has its own lattice constant. In the DFT code each final energy had a search for lower electronic states with collinear spins, which doesn't try every magnetic order. There is no spin–orbit, zero-point or thermal term, and no vibrations were calculated. The free atom is in each method's lowest state, which needn't be the real atom's.", "search": "Each layer has one atom in the face's smallest cell. It was relaxed from each deep hollow of the best stack so far. Each method then relaxed the best again from a shifted start with no symmetry, while the other places may be saddles. The buried layer began as the first, with its atom and the substrate's top one swapped. The face's smallest cell allows nothing with a longer period, such as a slightly denser or looser layer, a dislocation, a ripple, or an alloy or antiferromagnetic order within a layer, any of which could lie lower. The clean face is unreconstructed too, which favours wetting where the real one reconstructs.", "definitions": "A layer's energy is the best stack's with it less the best without it, for each atom, over the unstrained bulk metal. If the first is negative, a whole layer is lower than large islands on this bare surface, so the metal wets it in equilibrium. If it's positive, this pseudomorphic layer alone doesn't wet.", "known_errors": "This method missed our own mark against measurements. In r²SCAN+rVV10 the first layer's sign gave the observed growth in 29 of 35 pairs, and wrongly said 'wets' in 1 and 'does not wet' in 5, while guessing that metals alone are wetted gets 29. Most of the latter misses are cobalt's. Real growth needn't be in equilibrium, and no nitride or carbide was among those pairs. On twelve of their own faces, metals' layers, which should be zero, were within 0.04 eV of it (about 1% of their cohesive energies). The smallest cell can hold a layer that isn't stable. Growing a stack layer by layer can miss a lower one. ", "doubts": ["Some of these results are doubtful; see the notes after them."], "layers'_energies_over_the_bulk_metal_eV": {"layer 1": {"r²SCAN+rVV10": 1.18, "PBEsol": 1.03, "rev-vdW-DF2": 1.05, "RPBE": 1.17}, "layer 2": {"r²SCAN+rVV10": -0.32, "PBEsol": -0.29, "rev-vdW-DF2": -0.29, "RPBE": -0.31}, "layer 3": {"r²SCAN+rVV10": -0.01, "PBEsol": -0.01, "rev-vdW-DF2": -0.01, "RPBE": 0.01}}, "agreement_on_the_sign": {"layer 1": "all 4 methods agree", "layer 2": "all 4 methods agree", "layer 3": "too close to tell, as a value is within 0.04 eV of zero"}, "first_layer's_change_of_the_surface_energy_J_per_m2": {"r²SCAN+rVV10": 2.87, "PBEsol": 2.53, "rev-vdW-DF2": 2.54, "RPBE": 2.74}, "first_layer's_binding_against_free_atoms_eV": {"r²SCAN+rVV10": 7.39, "PBEsol": 8.43, "rev-vdW-DF2": 7.66, "RPBE": 6.42}, "first_layer_buried_under_the_substrate's_top_layer_over_lying_on_it_eV": {"r²SCAN+rVV10": -0.61, "PBEsol": -0.62, "rev-vdW-DF2": -0.62, "RPBE": -0.67}, "free_atom's_unpaired_electrons": {"r²SCAN+rVV10": 4.0, "PBEsol": 4.0, "rev-vdW-DF2": 4.0, "RPBE": 4.0}, "bulk_metal_cohesive_energy_eV": {"r²SCAN+rVV10": 8.56, "PBEsol": 9.46, "rev-vdW-DF2": 8.71, "RPBE": 7.59}, "in_r²SCAN+rVV10": {"surface_cell_ang": [[2.751, 0.0], [1.375, 2.382]], "bulk_metal": "hcp, with a = 2.731 Å and c = 4.309 Å", "principal_strains_of_the_layers_percent": {"against its own hcp (0001)": [0.7, 0.7]}, "clean_slab": {"work_function_eV": 5.26}, "with 1 layer": {"neighbours_beneath_from_the_first_layer_up": ["3 Pd at 2.66 Å, and straight above Pd at a depth of 6.65 Å"], "top_layer's_other_places_over_this_one_eV": {"3 Pd at 2.66 Å, and straight above Pd at a depth of 4.42 Å": 0.07}, "bader_charges_from_the_first_layer_up_e": [0.03], "Hirshfeld_moments_from_the_first_layer_up_muB": [-0.03], "top_layer's_d_band_centre_within_-10_to_8_eV_of_the_Fermi_level_eV": -1.58, "work_function_eV": 5.73, "atoms_ang": ["Pd 1.376 0.794 2.000", "Pd 2.751 1.588 4.246", "Pd 0.000 0.000 6.486", "Pd 1.376 0.794 8.733", "Pd 2.752 1.588 10.983", "Pd 0.001 0.000 13.238", "Pd 1.376 0.794 15.498", "Pd 2.752 1.588 17.761", "Os 4.128 2.382 19.889"]}, "with 2 layers": {"neighbours_beneath_from_the_first_layer_up": ["3 Pd at 2.71 Å, and straight above Pd at a depth of 6.74 Å", "3 Os at 2.57 Å, and straight above Pd at a depth of 4.22 Å"], "top_layer's_other_places_over_this_one_eV": {"3 Os at 2.58 Å, and straight above Pd at a depth of 6.55 Å": 0.04}, "bader_charges_from_the_first_layer_up_e": [0.15, -0.05], "Hirshfeld_moments_from_the_first_layer_up_muB": [0.03, 0.01], "top_layer's_d_band_centre_within_-10_to_8_eV_of_the_Fermi_level_eV": -1.9, "work_function_eV": 5.32, "atoms_ang": ["Pd 1.376 0.794 2.000", "Pd 2.751 1.588 4.246", "Pd 0.000 0.000 6.486", "Pd 1.375 0.795 8.734", "Pd 2.750 1.589 10.982", "Pd -0.001 0.001 13.235", "Pd 1.374 0.795 15.498", "Pd 2.750 1.590 17.775", "Os 4.125 2.384 19.974", "Os 6.876 3.972 22.000"]}, "with 3 layers": {"neighbours_beneath_from_the_first_layer_up": ["3 Pd at 2.73 Å, and straight above Pd at a depth of 6.75 Å", "3 Os at 2.62 Å, and straight above Pd at a depth of 4.31 Å", "3 Os at 2.61 Å, and straight above Os at a depth of 4.16 Å"], "top_layer's_other_places_over_this_one_eV": {"3 Os at 2.65 Å, and straight above Pd at a depth of 8.73 Å": 0.37}, "bader_charges_from_the_first_layer_up_e": [0.04, 0.14, -0.09], "Hirshfeld_moments_from_the_first_layer_up_muB": [0.01, 0.0, 0.01], "top_layer's_d_band_centre_within_-10_to_8_eV_of_the_Fermi_level_eV": -1.65, "work_function_eV": 5.42, "atoms_ang": ["Pd 1.376 0.794 2.000", "Pd 2.751 1.588 4.246", "Pd 0.000 0.000 6.484", "Pd 1.375 0.794 8.731", "Pd 2.751 1.588 10.977", "Pd 0.000 -0.001 13.228", "Pd 1.375 0.793 15.489", "Pd 2.750 1.588 17.761", "Os 4.126 2.382 19.982", "Os 6.877 3.970 22.071", "Os 8.252 4.764 24.139"]}, "with the buried layer": {"top_atoms_ang": ["Pd 0.000 0.001 13.248", "Pd 1.376 0.795 15.524", "Os 2.751 1.589 17.652", "Pd 5.502 3.178 19.822"]}}, "notes_on_the_results": {"doubts": ["The program questioned the state or energy of the stack of 1 in r²SCAN+rVV10 (unconfirmed_state), the stack of 2 in r²SCAN+rVV10 (unconfirmed_state), the stack of 3 in r²SCAN+rVV10 (unconfirmed_state) and the stack of 3 in RPBE (unconfirmed_state).", "The clean slab is magnetic in r²SCAN+rVV10 and RPBE, which may be an artefact, and the energies there include whatever of that magnetism the metal quenches."]}, "run_times": ["r²SCAN+rVV10 relaxation of a bulk metal in the DFT code, 2 runs (1 to 2 atoms): 9 to 18 s each on 8 vCPUs (AMD EPYC).", "r²SCAN+rVV10 relaxation of a clean slab (8 atoms): 162 s on 16 vCPUs (AMD EPYC).", "r²SCAN+rVV10 relaxation of whole layers, with the search for lower states, in the DFT code, 8 runs (9 to 11 atoms): 733 to 1,166 s each on 8 vCPUs (AMD EPYC).", "r²SCAN+rVV10 relaxation of whole layers from a shifted start, with no symmetry, in the DFT code, 4 runs (9 to 11 atoms): 182 to 247 s each on 8 vCPUs (AMD EPYC).", "PBEsol relaxation of a bulk metal in the DFT code, 2 runs (1 to 2 atoms): 7 to 9 s each on 8 vCPUs (AMD EPYC).", "PBEsol relaxation of a clean slab (8 atoms): 14 s on 16 vCPUs (AMD EPYC).", "PBEsol relaxation of whole layers, with the search for lower states, in the DFT code, 4 runs (9 to 11 atoms): 221 to 409 s each on 8 vCPUs (AMD EPYC, Intel Xeon).", "PBEsol relaxation of whole layers from a shifted start, with no symmetry, in the DFT code, 4 runs (9 to 11 atoms): 54 to 93 s each on 8 vCPUs (AMD EPYC).", "rev-vdW-DF2 relaxation of a bulk metal in the DFT code, 2 runs (1 to 2 atoms): 9 to 17 s each on 8 vCPUs (AMD EPYC).", "rev-vdW-DF2 relaxation of a clean slab (8 atoms): 10 s on 16 vCPUs (AMD EPYC).", "rev-vdW-DF2 relaxation of whole layers, with the search for lower states, in the DFT code, 4 runs (9 to 11 atoms): 265 to 518 s each on 8 vCPUs (AMD EPYC).", "rev-vdW-DF2 relaxation of whole layers from a shifted start, with no symmetry, in the DFT code, 4 runs (9 to 11 atoms): 156 to 428 s each on 8 vCPUs (AMD EPYC).", "RPBE relaxation of a bulk metal in the DFT code, 2 runs (1 to 2 atoms): 9 to 12 s each on 8 vCPUs (AMD EPYC).", "RPBE relaxation of a clean slab (8 atoms): 8 s on 16 vCPUs (AMD EPYC).", "RPBE relaxation of whole layers, with the search for lower states, in the DFT code, 4 runs (9 to 11 atoms): 244 to 424 s each on 8 vCPUs (AMD EPYC).", "RPBE relaxation of whole layers from a shifted start, with no symmetry, in the DFT code, 4 runs (9 to 11 atoms): 114 to 264 s each on 8 vCPUs (AMD EPYC).", "r²SCAN+rVV10 single point of a clean slab, with the search for lower states, in the DFT code (8 atoms): 162 s on 16 vCPUs (AMD EPYC).", "r²SCAN+rVV10 states of a free atom in the DFT code (1 atoms): 363 s on 8 vCPUs (AMD EPYC).", "PBEsol single point of a clean slab, with the search for lower states, in the DFT code (8 atoms): 56 s on 16 vCPUs (AMD EPYC).", "PBEsol states of a free atom in the DFT code (1 atoms): 23 s on 8 vCPUs (AMD EPYC).", "rev-vdW-DF2 single point of a clean slab, with the search for lower states, in the DFT code (8 atoms): 54 s on 16 vCPUs (AMD EPYC).", "rev-vdW-DF2 states of a free atom in the DFT code (1 atoms): 43 s on 8 vCPUs (AMD EPYC).", "RPBE single point of a clean slab, with the search for lower states, in the DFT code (8 atoms): 65 s on 16 vCPUs (AMD EPYC).", "RPBE states of a free atom in the DFT code (1 atoms): 55 s on 8 vCPUs (AMD EPYC)."]}